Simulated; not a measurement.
{"formula": "Sr4HfN4", "space_group": "P-1", "property": "effective masses", "method": {"name": "r²SCAN without spin–orbit coupling or phonons, as the bare bands' conductivity masses, averaged over each edge's carriers at 300 K", "program": "The DFT code and BoltzTraP2 26.3.1", "known_error": "In our tests against HSE06 with spin–orbit coupling, r²SCAN's mean masses were 8% off for the electrons of 12 semiconductors and 13% off for the holes of nine, which were mostly too light."}, "notes": ["A carrier's mass is the harmonic mean over directions.", "The distance to the next band is the least at one k-point, among the states within 0.1 eV of the edge.", "Coordinates of k are in the reciprocal axes of the conventional cell.", "The remaining notes are on the crystal's structure and ground state.", "The gap in r²SCAN is typically 20 to 30% too narrow, by our tests."], "values": {"electron_mass_mₑ": 0.39, "electron_masses_by_direction_mₑ": {"at 29° from the normal to the ac plane": 0.32, "at 24° from [10−1]": 0.4, "at 5° from [111]": 0.48}, "electron_density_of_states_mass_mₑ": 0.39, "effective_density_of_conduction_states_at_300_K_per_cm3": 6e+18, "conduction_bottom_at": "Γ", "distance_to_the_next_conduction_band_eV": 0.78, "hole_mass_mₑ": 2.0, "hole_masses_by_direction_mₑ": {"at 19° from [110]": 1.5, "at 12° from [1−10]": 1.8, "at 2° from c": 3.2}, "hole_density_of_states_mass_mₑ": 2.8, "effective_density_of_valence_states_at_300_K_per_cm3": 1.2e+20, "valence_top_at": "zone-boundary point k = (0.5, 0.5, 0)", "distance_to_the_next_valence_band_eV": 0.11}, "structure": {"cell": {"a": 6.469, "b": 6.451, "c": 9.62, "alpha": 79.55, "beta": 71.67, "gamma": 67.51}, "sites": [["Sr", "2i", 0.0176, 0.2711, 0.43], ["Sr", "2i", 0.0856, 0.7627, 0.1751], ["Sr", "2i", 0.2651, 0.2544, 0.0215], ["Sr", "2i", 0.4566, 0.23, 0.6092], ["Hf", "2i", 0.349, 0.7152, 0.7581], ["N", "2i", 0.1425, 0.5173, 0.8051], ["N", "2i", 0.2052, 0.969, 0.6146], ["N", "2i", 0.324, 0.4815, 0.3658], ["N", "2i", 0.3346, 0.8781, 0.9298]], "relaxed_in": "r²SCAN", "starting_structure": "a guess, made by putting other elements into a known structure and scaling its cell"}, "ground_state": {"method": "r²SCAN", "program": "dft", "energy_above_hull_meV_per_atom": 0, "magnetic_order": "none"}, "run_times": {"this_property": ["r²SCAN single point with band energies, 5 runs (18 atoms, 32 k-points): from 14 s (bands at 85 k-points) to 28 s (bands at 320 k-points) on 16 vCPUs (AMD EPYC), summing to 1.9 min.", "BoltzTraP2, band interpolation and Boltzmann transport (18 atoms, 5 bands, 613 irreducible k-points): 9 s on 4 vCPUs (AMD EPYC).", "Together these used 32 vCPU-minutes."]}}